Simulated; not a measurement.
{"formula": "ZrV14W", "space_group": "Cmmm", "property": "Bader charges", "method": {"name": "r²SCAN, with Bader's analysis of the density", "program": "our DFT code", "known_error": "In our tests on over 100 crystals, our DFT code's and VASP's mean charges of an element differed by 0.01 e in the median, and by about 0.3 e at most, in perchlorates, where our DFT code's match a calculation with all the electrons."}, "notes": ["Sites are numbered by element in the order of the structure's list, and are given only where an element's atoms differ by 0.05 e or more.", "A Bader charge is not an oxidation state: in a salt it's usually smaller, and in an alloy it also counts how the atoms share the space.", "Our own script averages the atoms' charges, and gives any maximum of the density on a bond between two like atoms of a non-metal or metalloid to those atoms.", "Electrons between the atoms, as in an electride, count as an atom's unless the density has a maximum there.", "The values leave out spin–orbit coupling.", "The remaining notes are on the crystal's structure and ground state.", "r²SCAN can give a metal moments that are too large, or that the real one lacks, and can choose the wrong order."], "caution": "The crystal's structure or ground state is in some doubt; see the notes after the results.", "structure": {"cell": {"a": 6.15, "b": 8.709, "c": 8.563}, "sites": [["Zr", "2a", 0, 0, 0], ["V", "2c", 0.5, 0, 0.5], ["V", "2d", 0, 0, 0.5], ["V", "4e", 0.25, 0.25, 0], ["V", "4f", 0.25, 0.25, 0.5], ["V", "8n", 0, 0.2494, 0.2614], ["V", "8o", 0.2584, 0, 0.2618], ["W", "2b", 0.5, 0, 0]], "relaxed_in": "r²SCAN", "starting_structure": "a guess, made by putting other elements into a known structure and scaling its cell"}, "values": {"mean_charges_e": {"Zr": 0.69, "V": 0.06, "W": -1.59}, "charges_of_unlike_sites_e": {"V1": 0.03, "V2": 0.05, "V3": 0.14, "V4": -0.01, "V5": 0.06, "V6": 0.08}, "mean_basin_volumes_Å3": {"Zr": 15.1, "V": 13.7, "W": 22.9}}, "ground_state": {"method": "r²SCAN", "program": "our DFT code", "energy_above_hull_meV_per_atom": 61, "magnetic_order": "antiferromagnetic"}, "notes_on_the_results": {"notes": ["The remaining notes are on the crystal's structure and ground state.", "In its magnetic order, a distortion strains the crystal by up to 2.0% and shifts atoms by up to 0.02 Å, which is averaged out in the structure that is given."]}, "run_times": {"this_property": ["Our DFT code, r²SCAN single point with Bader charges (32 atoms, 512 k-points, spin-polarised): 38 min on 16 vCPUs (Intel Xeon)."]}}